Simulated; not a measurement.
{"material": "Fm-3m LaSe(100) on R-3m BaSiF₆(10-10)", "family": "metals on semiconductors and insulators", "design": {"substrate": "BaSiF6", "film": "LaSe", "fit": 1}, "method": "One abrupt interface between two stoichiometric slabs in vacuum, at 0 K, with the film strained to the substrate. Indices are on the axes of each space group's standard setting. Each crystal was relaxed beforehand in r²SCAN+rVV10 in VASP. The learned potential PET-MAD ranked its faces and endings, and with D3 chose the arrangement, and but for magnetic metals and some other magnets set the film's thinning and inner displacements and each slab's far face, which DFT holds as they are. r²SCAN+rVV10 in our DFT code (PAW, 480 eV, dipole correction) relaxed up to 6 Å on each side of the interface, and the same atoms of each slab alone, for up to three pairs of endings. The values are those of the pair with the highest work of separation less the cost of its two cuts, which is the potential's less what the bare slabs gain in DFT. Band edges are those of the unstrained bulk crystals in HSE06, plus any spin–orbit shift from r²SCAN in VASP, lined up by the atoms' potentials in each slab's middle, and followed to the interface along any field there.", "check_against_measurements": {"summary": "The barriers were compared with published measurements on 249 pairs, whatever face was measured and with a pair's two barriers related by its measured gap, and were 0.45 eV off for electrons and 0.53 for holes (root mean square), with the largest misses on wide gaps. Their differences between two substrates under one metal beat predicting none, though for electrons only narrowly without the gaps of over 5 eV, but those between two metals on one substrate didn't: they were 0.44 eV off against 0.38, though 70% of those measured at 0.2 eV or more had the right sign. The works were compared with those of 62 pairs, mostly from liquid drops on ceramics or glass and then raised by 28% (the median by which the solid metals' calculated surface energies exceed their liquids' measured surface tensions), and were 0.76 J/m² too high on average, most of all on nitrides, SiC and diamond, and their differences were worse than predicting none (1.04 against 0.54 J/m²). The dipole is unchecked. Where two metals' barriers were calculated to differ by 0.65 eV or more, the measured difference was typically a third of that, so a ranking of metals is the calculation's, and may not hold in real contacts. The 25 electron barriers that were calculated at 0.6 eV or less, with 1.5 eV or more for holes, were 0.5 eV too low on average. About a fifth of the library was added after this comparison: most of its magnets, ordered alloys and semimetals, every crystal of over 24 atoms, and those with Pr, Nd or a noble gas. Eleven electron barriers with those metals, seven of them Cr's, were then 0.77 eV off, or 0.43 without Cr on BN, which was 2.2 eV too low. Three more were stopped unfinished.", "properties": {"electron barrier": {"bar": "missed, with an error in a change of substrate of 0.63 eV, against a bar of 0.40 and 1.31 for predicting no change", "least_change_taken_as_resolved": "0.65 eV"}, "hole barrier": {"bar": "missed, with an error in a change of substrate of 0.80 eV, against a bar of 0.40 and 1.71 for predicting no change", "least_change_taken_as_resolved": "0.8 eV"}}, "failed": {"a barrier's change between two metals on one substrate": "an error of 0.44 eV, against a bar of 0.40 and 0.38 for predicting no change", "work of separation": "an error in a change of 1.04 J/m², against a bar of 0.45 and 0.54 for predicting no change"}}, "known_limit": "Against measurements of liquid metals on crystals with a gap, this method's works of separation did worse than predicting no change. They are those of ideal, clean faces, and can be many times the measured ones, above all on diamond, SiC and nitrides.", "warnings": ["Nothing tests how far the two crystals would react in time, or whether this interface could be grown. Other faces, endings or oxygen contents can give very different values."], "substrate": {"formula": "BaSiF6", "space_group": "R-3m", "lattice_lengths_A": [7.131, 7.131, 6.939], "face": "(10-10)", "cells_in_the_ending": 1, "outer_planes_before_relaxing": "F, F₂ at 0.7 Å, BaSi at 1.4 Å, F₃ at 2.1 Å", "on_the_relaxed_bare_face": "each element's outermost atom lies at a depth of 0.0 Å for F, 1.3 Å for Si and 1.4 Å for Ba", "hse06_gap_eV": 10.32, "r2scan_rvv10_gap_without_spin_orbit_coupling_eV": 8.84, "spin_orbit_coupling_included": true, "bare_ionisation_energy_eV": 10.52, "bare_electron_affinity_eV": 0.21}, "film": {"formula": "LaSe", "space_group": "Fm-3m", "lattice_lengths_A": [6.083, 6.083, 6.083], "face": "(100)", "cells_in_the_ending": 1, "outer_planes_before_relaxing": "LaSe, LaSe at 3.0 Å", "on_the_relaxed_bare_face": "each element's outermost atom lies at a depth of 0.0 Å for Se and 0.3 Å for La", "note": "The lattice lengths are the unstrained crystal's, and the bare levels the strained film's.", "bare_work_function_eV": 2.23}, "fit": "5 cells of LaSe(100) on 2 of BaSiF₆(10-10), with [031] along [1-213], in 99.0 Å² and 184 atoms; the film is strained by +4.9% and +2.0% in the plane and −1.1% along its normal", "values": {"electron_barrier_eV": 1.96, "hole_barrier_eV": 8.36, "work_of_separation_J_per_m2": 0.32, "shortest_distance_across_A": 2.67, "interface_dipole_eV": 0.06}, "standard_errors": {}, "definitions": {"electron_barrier_eV": "The substrate's conduction edge less the Fermi level.", "hole_barrier_eV": "The Fermi level less the substrate's valence edge.", "work_of_separation_J_per_m2": "The energy to part the interface into two relaxed slabs, with the film still strained.", "shortest_distance_across_A": "The shortest distance between an atom of the substrate and one of the film.", "interface_dipole_eV": "How far joining raises the film's levels against the substrate's, from where a common vacuum level puts them."}, "search": ["the learned potential PET-MAD, with D3's dispersion, relaxed 32 placings, and has a work of separation of 0.66 J/m² for this one", "BaSiF₆ ends, before relaxing and in one cell of its face, in F, F₂ at 0.7 Å, BaSi at 1.4 Å, F₃ at 2.1 Å", "LaSe ends, before relaxing and in one cell of its face, in LaSe, LaSe at 3.0 Å"], "other_endings": [], "bonding": "shortest distance across 2.67 Å (La–F, the film's atom first); contacts within 1.17 times their covalent radii and 0.7 Å of both atoms' shortest: La–F 4.0 per nm² at 2.67–2.87 Å, Se–Ba 2.0 per nm² at 3.56–3.88 Å", "structure": {"cell_A": [[6.939, 7.131, 0.0], [-6.938, 7.131, 0.0], [0.0, 0.0, 44.8]], "symbols": "F F F Ba Si F F F F F F Ba Si F F F F F F Ba Si F F F F F F Ba Si F F F F F F Ba Si F F F F F F Ba Si F F F F F F Ba Si F F F F F F Ba Si F F F F F F Ba Si F F F F F F Ba Si F F F F F F Ba Si F F F F F F Ba Si F F F F F F Ba Si F F F F F F Ba Si F F F F F F Ba Si F F F F F F Ba Si F F F F F F Ba Si F F F F F F Ba Si F F F La Se La Se La Se La Se La Se La Se La Se La Se La Se La Se La Se La Se La Se La Se La Se La Se La Se La Se La Se La Se", "substrate_atoms": 144, "positions_from_the_learned_potential_A": [[4.62, 7.13, 7.07], [-0.24, 8.31, 7.73], [-0.24, 13.1, 7.73], [2.18, 7.13, 8.55], [5.69, 7.13, 8.36], [4.69, 5.93, 9.09], [-2.26, 8.33, 9.09], [0.15, 3.57, 9.19], [6.65, 7.14, 9.81], [2.2, 4.74, 9.73], [2.19, 2.39, 9.73], [-2.22, 10.7, 10.51], [1.2, 3.57, 10.47], [0.26, 2.37, 11.23], [0.26, 4.76, 11.23], [2.46, 7.13, 11.23], [2.27, 3.57, 11.79], [-2.48, 8.31, 11.91], [4.46, 5.95, 11.91], [6.92, 7.13, 12.57], [3.47, 7.13, 12.6], [2.47, 5.94, 13.29], [-4.47, 8.32, 13.29], [-2.16, 10.7, 13.29], [4.47, 7.13, 13.97], [-0.16, 11.88, 13.97], [-0.16, 9.51, 13.97], [2.31, 3.57, 14.66], [-1.16, 10.7, 14.66], [-2.16, 9.51, 15.34], [-2.16, 11.88, 15.34], [0.16, 7.13, 15.35], [-0.16, 10.7, 16.03], [-4.78, 8.32, 16.03], [2.16, 5.94, 16.03], [4.63, 7.13, 16.72], [1.16, 7.13, 16.72], [0.16, 5.94, 17.4], [0.16, 1.19, 17.4], [2.47, 3.57, 17.4], [2.16, 7.13, 18.09], [4.47, 4.75, 18.09], [-2.47, 9.51, 18.09], [0.0, 10.7, 18.78], [3.47, 3.57, 18.78], [-4.47, 9.51, 19.46], [2.47, 4.75, 19.46], [4.78, 7.13, 19.46], [-2.47, 10.7, 20.15], [-0.16, 8.32, 20.15], [-0.16, 13.07, 20.15], [2.32, 7.13, 20.7], [5.79, 7.13, 20.81], [4.81, 5.96, 21.54], [-2.14, 8.32, 21.53], [0.04, 3.54, 21.72], [6.83, 7.13, 22.19], [2.05, 4.76, 22.26], [2.03, 2.32, 22.33], [-2.42, 10.7, 22.78], [1.11, 3.57, 23.03], [0.09, 2.43, 23.82], [0.11, 4.77, 23.75], [2.62, 7.31, 23.81], [2.15, 3.6, 24.32], [-2.47, 8.28, 24.18], [4.57, 5.96, 24.28], [-6.78, 7.13, 24.73], [-3.33, 7.18, 25.13], [2.6, 5.89, 25.72], [-4.5, 8.29, 25.54], [-2.36, 7.75, 26.44], [-2.32, 7.13, 7.07], [-0.24, 1.18, 7.73], [-0.24, 5.97, 7.73], [-4.76, 7.13, 8.55], [-1.25, 7.13, 8.36], [-2.25, 5.93, 9.09], [4.68, 8.33, 9.09], [0.15, 10.7, 9.19], [-0.28, 7.14, 9.81], [2.2, 11.87, 9.73], [2.19, 9.52, 9.73], [-2.22, 3.57, 10.51], [1.2, 10.7, 10.47], [0.26, 9.5, 11.23], [0.26, 11.89, 11.23], [-4.48, 7.13, 11.23], [2.27, 10.7, 11.79], [4.46, 8.31, 11.91], [-2.48, 5.95, 11.91], [-0.01, 7.13, 12.57], [-3.47, 7.13, 12.6], [-4.47, 5.94, 13.29], [2.47, 8.32, 13.29], [-2.16, 3.57, 13.29], [-2.47, 7.13, 13.97], [-0.16, 4.75, 13.97], [-0.16, 2.38, 13.97], [2.31, 10.7, 14.66], [-1.16, 3.57, 14.66], [-2.16, 2.38, 15.34], [-2.16, 4.75, 15.34], [-6.78, 7.13, 15.35], [-0.16, 3.57, 16.03], [2.16, 8.32, 16.03], [-4.78, 5.94, 16.03], [-2.31, 7.13, 16.72], [-5.78, 7.13, 16.72], [0.16, 13.07, 17.4], [0.16, 8.32, 17.4], [2.47, 10.7, 17.4], [-4.78, 7.13, 18.09], [-2.47, 4.75, 18.09], [4.47, 9.51, 18.09], [0.0, 3.57, 18.78], [3.47, 10.7, 18.78], [2.47, 9.51, 19.46], [-4.47, 4.75, 19.46], [-2.16, 7.13, 19.46], [-2.47, 3.57, 20.15], [-0.16, 1.19, 20.15], [-0.16, 5.94, 20.15], [-4.61, 7.12, 20.7], [-1.15, 7.14, 20.81], [-2.13, 5.96, 21.57], [4.81, 8.31, 21.57], [0.03, 10.65, 21.7], [-0.12, 7.15, 22.2], [2.04, 11.86, 22.21], [2.04, 9.46, 22.29], [-2.42, 3.57, 22.81], [1.12, 10.68, 23.0], [0.12, 9.54, 23.8], [0.13, 11.88, 23.74], [-4.27, 6.7, 23.82], [2.18, 10.72, 24.29], [4.61, 8.35, 24.64], [-2.17, 5.98, 24.77], [0.18, 7.15, 24.78], [3.62, 7.07, 25.15], [-4.06, 6.01, 26.17], [2.68, 8.16, 26.12], [4.76, 6.83, 26.46], [-0.88, 6.34, 37.46], [-2.26, 9.19, 37.73], [-2.27, 9.19, 34.63], [-0.88, 6.34, 34.59], [-0.87, 6.35, 31.62], [-2.26, 9.19, 31.59], [-2.29, 9.11, 28.66], [-0.7, 6.28, 28.52], [3.28, 4.92, 37.46], [1.9, 7.77, 37.73], [1.9, 7.77, 34.63], [3.29, 4.91, 34.59], [3.3, 4.92, 31.65], [1.89, 7.78, 31.59], [2.07, 7.76, 28.66], [3.29, 4.77, 28.61], [4.67, 9.19, 37.46], [-3.65, 4.91, 37.73], [-3.65, 4.92, 34.63], [4.67, 9.19, 34.59], [4.67, 9.18, 31.64], [-3.65, 4.92, 31.54], [-3.71, 5.03, 28.57], [4.68, 9.37, 28.58], [-5.04, 7.77, 37.46], [0.51, 3.49, 37.73], [0.51, 3.49, 34.63], [-5.04, 7.77, 34.59], [-5.05, 7.76, 31.64], [0.5, 3.49, 31.63], [0.54, 3.46, 28.76], [-5.19, 7.78, 28.58], [0.51, 10.62, 37.46], [6.06, 6.34, 37.73], [6.06, 6.34, 34.63], [0.51, 10.62, 34.59], [0.51, 10.63, 31.62], [6.07, 6.33, 31.65], [5.92, 6.37, 28.78], [0.5, 10.61, 28.52]], "relaxed_positions_A": [[4.62, 7.13, 7.07], [-0.24, 8.31, 7.73], [-0.24, 13.1, 7.73], [2.18, 7.13, 8.55], [5.69, 7.13, 8.36], [4.69, 5.93, 9.09], [-2.26, 8.33, 9.09], [0.15, 3.57, 9.19], [6.65, 7.14, 9.81], [2.2, 4.74, 9.73], [2.19, 2.39, 9.73], [-2.22, 10.7, 10.51], [1.2, 3.57, 10.47], [0.26, 2.37, 11.23], [0.26, 4.76, 11.23], [2.46, 7.13, 11.23], [2.27, 3.57, 11.79], [-2.48, 8.31, 11.91], [4.46, 5.95, 11.91], [6.92, 7.13, 12.57], [3.47, 7.13, 12.6], [2.47, 5.94, 13.29], [-4.47, 8.32, 13.29], [-2.16, 10.7, 13.29], [4.47, 7.13, 13.97], [-0.16, 11.88, 13.97], [-0.16, 9.51, 13.97], [2.31, 3.57, 14.66], [-1.16, 10.7, 14.66], [-2.16, 9.51, 15.34], [-2.16, 11.88, 15.34], [0.16, 7.13, 15.35], [-0.16, 10.7, 16.03], [-4.78, 8.32, 16.03], [2.16, 5.94, 16.03], [4.63, 7.13, 16.72], [1.16, 7.13, 16.72], [0.16, 5.94, 17.4], [0.16, 1.19, 17.4], [2.47, 3.57, 17.4], [2.16, 7.13, 18.09], [4.47, 4.75, 18.09], [-2.47, 9.51, 18.09], [0.0, 10.7, 18.78], [3.47, 3.57, 18.78], [-4.47, 9.51, 19.46], [2.47, 4.75, 19.46], [4.78, 7.13, 19.46], [-2.47, 10.7, 20.15], [-0.16, 8.32, 20.15], [-0.16, 13.07, 20.15], [2.31, 7.13, 20.85], [5.78, 7.13, 20.83], [4.78, 5.95, 21.5], [-2.17, 8.34, 21.46], [0.06, 3.57, 21.63], [6.8, 7.13, 22.2], [2.06, 4.76, 22.18], [2.05, 2.34, 22.24], [-2.39, 10.71, 22.87], [1.12, 3.57, 22.95], [0.12, 2.39, 23.69], [0.12, 4.76, 23.66], [2.58, 7.32, 23.65], [2.17, 3.6, 24.22], [-2.45, 8.31, 24.0], [4.58, 5.99, 24.12], [-6.76, 7.12, 24.9], [-3.36, 7.21, 24.92], [2.6, 5.83, 25.5], [-4.48, 8.36, 25.32], [-2.38, 7.7, 26.22], [-2.32, 7.13, 7.07], [-0.24, 1.18, 7.73], [-0.24, 5.97, 7.73], [-4.76, 7.13, 8.55], [-1.25, 7.13, 8.36], [-2.25, 5.93, 9.09], [4.68, 8.33, 9.09], [0.15, 10.7, 9.19], [-0.28, 7.14, 9.81], [2.2, 11.87, 9.73], [2.19, 9.52, 9.73], [-2.22, 3.57, 10.51], [1.2, 10.7, 10.47], [0.26, 9.5, 11.23], [0.26, 11.89, 11.23], [-4.48, 7.13, 11.23], [2.27, 10.7, 11.79], [4.46, 8.31, 11.91], [-2.48, 5.95, 11.91], [-0.01, 7.13, 12.57], [-3.47, 7.13, 12.6], [-4.47, 5.94, 13.29], [2.47, 8.32, 13.29], [-2.16, 3.57, 13.29], [-2.47, 7.13, 13.97], [-0.16, 4.75, 13.97], [-0.16, 2.38, 13.97], [2.31, 10.7, 14.66], [-1.16, 3.57, 14.66], [-2.16, 2.38, 15.34], [-2.16, 4.75, 15.34], [-6.78, 7.13, 15.35], [-0.16, 3.57, 16.03], [2.16, 8.32, 16.03], [-4.78, 5.94, 16.03], [-2.31, 7.13, 16.72], [-5.78, 7.13, 16.72], [0.16, 13.07, 17.4], [0.16, 8.32, 17.4], [2.47, 10.7, 17.4], [-4.78, 7.13, 18.09], [-2.47, 4.75, 18.09], [4.47, 9.51, 18.09], [0.0, 3.57, 18.78], [3.47, 10.7, 18.78], [2.47, 9.51, 19.46], [-4.47, 4.75, 19.46], [-2.16, 7.13, 19.46], [-2.47, 3.57, 20.15], [-0.16, 1.19, 20.15], [-0.16, 5.94, 20.15], [-4.62, 7.12, 20.83], [-1.16, 7.14, 20.84], [-2.15, 5.95, 21.53], [4.79, 8.31, 21.55], [0.05, 10.65, 21.64], [-0.15, 7.14, 22.21], [2.06, 11.84, 22.15], [2.06, 9.48, 22.19], [-2.38, 3.58, 22.92], [1.13, 10.67, 22.95], [0.15, 9.51, 23.71], [0.16, 11.87, 23.67], [-4.31, 6.81, 23.57], [2.2, 10.73, 24.23], [4.57, 8.35, 24.47], [-2.23, 5.97, 24.52], [0.14, 7.12, 24.99], [3.59, 7.06, 25.0], [-4.17, 6.04, 25.86], [2.63, 8.11, 25.94], [4.72, 6.81, 26.28], [-0.94, 6.34, 37.37], [-2.32, 9.19, 37.65], [-2.33, 9.19, 34.54], [-0.94, 6.34, 34.51], [-0.95, 6.38, 31.44], [-2.34, 9.22, 31.52], [-2.31, 9.05, 28.57], [-0.76, 6.28, 28.33], [3.23, 4.91, 37.37], [1.84, 7.76, 37.65], [1.84, 7.77, 34.54], [3.23, 4.91, 34.51], [3.24, 4.94, 31.54], [1.82, 7.76, 31.55], [1.95, 7.87, 28.61], [3.21, 4.8, 28.5], [4.61, 9.19, 37.37], [-3.71, 4.91, 37.65], [-3.71, 4.91, 34.54], [4.61, 9.19, 34.51], [4.58, 9.18, 31.49], [-3.71, 4.9, 31.48], [-3.77, 5.01, 28.5], [4.64, 9.34, 28.42], [-5.1, 7.77, 37.37], [0.45, 3.48, 37.65], [0.45, 3.49, 34.54], [-5.1, 7.76, 34.51], [-5.09, 7.73, 31.48], [0.44, 3.49, 31.52], [0.48, 3.47, 28.63], [-5.24, 7.78, 28.41], [0.45, 10.62, 37.37], [6.0, 6.34, 37.65], [6.0, 6.34, 34.54], [0.45, 10.62, 34.51], [0.45, 10.6, 31.44], [6.03, 6.33, 31.57], [5.83, 6.36, 28.67], [0.41, 10.65, 28.3]], "largest_force_eV_per_A": 0.204}, "run_times": ["structure search with the learned potential PET-MAD and D3 (184 atoms): 823 s on 16 vCPUs (AMD EPYC).", "r²SCAN+rVV10 potentials and edges of a bulk crystal in our DFT code (8 atoms): 7 s on 16 vCPUs (Intel Xeon).", "HSE06 band edges of a bulk crystal in our DFT code (8 atoms): 8 s on 16 vCPUs (AMD EPYC).", "r²SCAN+rVV10 relaxation of a slab in our DFT code, 3 runs (40 to 184 atoms): 39 to 671 s each on 16 vCPUs (AMD EPYC).", "r²SCAN+rVV10 single point of a slab in our DFT code (184 atoms): 287 s on 60 vCPUs (Intel Xeon).", "r²SCAN+rVV10 single point of a slab in our DFT code, 2 runs (40 to 144 atoms): 66 to 286 s each on 16 vCPUs (AMD EPYC, Intel Xeon)."]}